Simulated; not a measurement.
{"material": "amorphous Al₅₁Si₄₉ oxynitride with 28% N", "family": "silicate, aluminate and oxynitride glasses", "design": {"Al": 51, "Mg": 0, "Sr": 0, "La": 0, "Y": 0, "Sc": 0, "Ta": 0, "Ti": 0, "nitrogen": 28}, "nominal_atomic_percent": {"Al": 20.15, "Si": 19.36, "O": 43.55, "N": 16.94}, "method": "One small cell of this glass, which a learned potential quenched from the melt. r²SCAN in the DFT code relaxed the atoms without spin, in a cell whose volume the potential had set, and HSE06 was run on the result. A gap lies between a cell's highest filled and lowest empty levels at Γ, so tail and defect states count. The formation energy is from the elements' crystals and O₂ and N₂ molecules, with no correction. The quench is many orders of magnitude faster than any real melt's, and the glass has no hydrogen or pores, so a deposited film may be denser or lighter. This composition may crystallise, unmix or lose nitrogen when it is really melted.", "check_against_measurements": "None of these values has been checked against measurements.", "atoms_in_the_cell": {"Al": 17, "N": 13, "O": 36, "Si": 15}, "shows_crystalline_order": false, "formation_energy_ev_per_atom": -2.462, "r2scan_gap_ev": 3.412, "hse06_gap_ev": 4.333, "relaxation": {"converged": true, "steps": 6, "energy_change_ev": -0.096, "largest_force_left_ev_per_angstrom": 0.017}, "structure_from_the_learned_potential": {"cubic_cell_side_angstrom": 9.911, "positions_angstrom": {"Al": [[5.357, 8.253, 3.934], [9.686, 5.573, 3.693], [9.092, 9.533, 7.603], [7.122, 7.521, 7.614], [5.28, 5.217, 8.809], [5.124, 7.238, 1.002], [4.922, 3.442, 6.574], [1.624, 7.529, 8.007], [5.2, 1.143, 4.537], [0.283, 8.65, 2.76], [4.366, 8.534, 8.446], [7.481, 9.168, 1.741], [1.645, 0.678, 8.092], [0.175, 2.648, 6.422], [7.814, 8.087, 4.832], [8.837, 1.475, 9.64], [2.183, 4.898, 6.312]], "N": [[6.199, 4.517, 5.909], [9.286, 3.229, 0.196], [2.761, 9.025, 7.616], [1.464, 2.394, 2.017], [7.032, 4.517, 8.576], [6.868, 3.576, 1.327], [0.945, 2.621, 4.697], [9.515, 7.551, 4.136], [7.496, 9.085, 6.448], [1.507, 3.533, 7.277], [4.58, 9.389, 5.066], [4.142, 3.945, 8.129], [5.045, 5.526, 0.679]], "O": [[8.661, 3.581, 6.537], [1.806, 8.352, 2.071], [1.972, 4.198, 0.041], [0.486, 4.912, 2.24], [8.334, 8.121, 8.787], [8.475, 5.885, 0.448], [8.035, 5.142, 3.944], [0.767, 7.219, 9.475], [3.766, 8.209, 0.188], [7.806, 0.955, 1.211], [6.412, 8.3, 0.785], [4.159, 3.124, 1.646], [7.985, 6.275, 6.732], [3.431, 3.74, 5.459], [3.517, 0.495, 1.667], [5.463, 9.802, 8.133], [0.285, 8.0, 6.836], [5.428, 4.813, 3.297], [2.082, 8.42, 5.031], [6.999, 8.965, 3.449], [0.167, 0.253, 9.152], [5.452, 7.057, 8.175], [7.796, 1.054, 8.186], [2.795, 1.117, 6.066], [3.536, 1.853, 3.805], [9.037, 8.283, 1.423], [6.318, 6.938, 4.632], [4.351, 7.942, 2.527], [6.235, 1.705, 3.262], [8.769, 2.57, 3.049], [0.275, 0.901, 6.846], [2.575, 1.804, 9.004], [0.089, 0.346, 3.294], [2.508, 6.342, 7.162], [5.789, 1.707, 6.218], [1.069, 5.778, 5.092]], "Si": [[3.225, 8.833, 1.632], [3.125, 2.012, 2.133], [0.334, 1.925, 3.272], [6.509, 5.267, 4.429], [7.389, 2.249, 2.272], [2.57, 3.396, 8.619], [6.58, 0.506, 7.182], [0.808, 7.446, 5.365], [3.109, 9.378, 5.911], [7.571, 4.675, 6.955], [5.336, 4.273, 1.737], [2.544, 2.392, 5.064], [0.799, 3.763, 1.096], [7.931, 4.328, 0.117], [9.162, 7.307, 0.056]]}}, "structure_relaxed_by_dft": {"cubic_cell_side_angstrom": 9.911, "positions_angstrom": {"Al": [[5.357, 8.242, 3.917], [9.689, 5.553, 3.691], [9.092, 9.522, 7.596], [7.11, 7.529, 7.625], [5.272, 5.201, 8.817], [5.131, 7.234, 0.971], [4.928, 3.451, 6.584], [1.629, 7.506, 8.011], [5.2, 1.15, 4.515], [0.285, 8.641, 2.768], [4.36, 8.574, 8.455], [7.468, 9.179, 1.727], [1.642, 0.69, 8.086], [0.164, 2.651, 6.422], [7.809, 8.064, 4.84], [8.842, 1.487, 9.621], [2.18, 4.891, 6.347]], "N": [[6.203, 4.52, 5.915], [9.287, 3.243, 0.172], [2.747, 9.02, 7.613], [1.465, 2.395, 2.004], [7.027, 4.536, 8.575], [6.879, 3.6, 1.34], [0.947, 2.63, 4.7], [9.508, 7.548, 4.146], [7.489, 9.075, 6.451], [1.525, 3.49, 7.273], [4.571, 9.393, 5.033], [4.135, 3.945, 8.131], [5.032, 5.519, 0.681]], "O": [[8.671, 3.612, 6.543], [1.804, 8.309, 2.077], [1.975, 4.196, 0.027], [0.482, 4.91, 2.228], [8.33, 8.123, 8.785], [8.466, 5.898, 0.443], [8.036, 5.135, 3.945], [0.766, 7.214, 9.477], [3.746, 8.213, 0.191], [7.815, 0.964, 1.203], [6.39, 8.329, 0.772], [4.182, 3.091, 1.635], [7.965, 6.293, 6.718], [3.45, 3.744, 5.47], [3.508, 0.474, 1.717], [5.451, 9.846, 8.133], [0.288, 7.98, 6.848], [5.422, 4.811, 3.296], [2.067, 8.427, 5.025], [6.994, 8.959, 3.441], [0.155, 0.256, 9.143], [5.442, 7.088, 8.202], [7.805, 1.068, 8.151], [2.81, 1.116, 6.085], [3.531, 1.871, 3.823], [9.028, 8.293, 1.431], [6.308, 6.927, 4.616], [4.361, 7.914, 2.513], [6.258, 1.71, 3.262], [8.78, 2.553, 3.048], [0.272, 0.891, 6.833], [2.581, 1.787, 9.021], [0.141, 0.338, 3.306], [2.536, 6.337, 7.175], [5.792, 1.709, 6.191], [1.06, 5.781, 5.111]], "Si": [[3.22, 8.805, 1.65], [3.124, 2.008, 2.145], [0.352, 1.929, 3.275], [6.508, 5.248, 4.431], [7.405, 2.26, 2.256], [2.583, 3.374, 8.622], [6.573, 0.519, 7.174], [0.803, 7.441, 5.375], [3.103, 9.38, 5.903], [7.571, 4.691, 6.961], [5.332, 4.272, 1.737], [2.542, 2.408, 5.104], [0.807, 3.768, 1.08], [7.931, 4.34, 0.111], [9.16, 7.311, 0.059]]}}, "run_times": ["a learned potential's quench at 7 K/ps in LAMMPS, 4 melts to a run, 4 runs (400 to 402 atoms): 5,157 to 5,577 s each on 4 vCPUs (AMD EPYC).", "a learned potential's quench of 6 small cells in LAMMPS (81 atoms): 384 s on 4 vCPUs (AMD EPYC).", "r²SCAN relaxation, 6 runs (81 atoms): 18 to 48 s each on 16 vCPUs (AMD EPYC).", "r²SCAN single point, 6 runs (81 atoms): 6 to 10 s each on 16 vCPUs (AMD EPYC).", "HSE06 single point, 6 runs (81 atoms): 12 to 24 s each on 16 vCPUs (AMD EPYC, Intel Xeon)."]}